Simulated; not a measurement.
{"property": "energy of slip along a plane", "host": "InP", "host_structure": "zinc-blende", "slip": "slip by 1/6[1 1 -2] on (1 1 1), in the glide set", "condition": "+3% of normal strain", "series": ["The slip by 1/6[1 1 -2] on (1 1 1), in the glide set in zinc-blende InP, by normal strain"], "definition": "It's the generalised stacking-fault energy: the excess over the perfect crystal, for each unit of area, as the crystal above a plane slips on that below. Its highest value is the unstable fault energy, and isn't a dislocation's Peierls barrier. On the straight path the atoms and the cell relax only along the normal. No atom relaxes along the vector, and the plane keeps its smallest cell, so a lower route may exist. The strain lies along the normal, with the plane's lattice held. Every functional's energy is at r²SCAN's constant normal stress, and counts the work done against that, which is most of the strain's effect, so their agreement on it says little.", "method": "r²SCAN, with plane waves and PAW, in a leaning periodic cell of 12 atoms with no vacuum, and one slip plane in its 21 Å. The learned potential PET-MAD mapped 99 shifts, up to 0.8 Å to either side of the straight path, in the unstrained neutral crystal. It found no route over 4% lower, and r²SCAN's top fell by under 2% when it was shaken and freed sideways. The plane waves faded out smoothly about a cutoff of 360 eV, with Gaussian smearing of 0.05 eV, and energies are taken to zero width. It was relaxed on 7×7×1 k-points, and its energy is on 11×11×1. The DFT code's search for lower electronic states ran on each final structure, and included magnetic ones. HSE06, PBEsol and LDA repeated the highest points and the end as single points on r²SCAN's structures, at 300, 300 and 300 eV. The structures were scaled by 0.995 for PBEsol and 0.987 for LDA, which brings the pure host to that functional's own volume. HSE06 took the coarser mesh, and its energies add r²SCAN's change from that to the finer one. There is no spin–orbit coupling, and no vibration or temperature. Neighbours are listed out to 3.12 Å, or to 1.22 times the nearest one's distance if that is more.", "known_errors": "The energy of slip hasn't been checked against measurements. Cells half as long again moved six curves' tops by 0.3% on average. A search on a wider grid, with about four times the points, found no lower unbroken path for any of 20 curves drawn at random. The effect of strain or of carriers hasn't been checked against measurements.", "geometry_r2SCAN": {"vector_in_the_printed_cells_ang": [2.088, 1.206, 0.0], "its_length_ang": 2.412, "gap_between_the_atomic_planes_ang": 0.908}, "straight_path": {"highest_energy_mJ_per_m2": {"r2SCAN": 1008, "HSE06": 1014, "PBEsol": 1003, "LDA": 1063}, "its_share_of_the_vector": 0.5, "steepest_slope_r2SCAN_GPa": 13.67, "curve_r2SCAN": {"share_of_the_vector": [0.1, 0.2, 0.3, 0.4, 0.5, 0.6, 0.7, 0.8, 0.9, 1.0], "energy_mJ_per_m2": [167, 485, 769, 947, 1008, 951, 776, 496, 180], "restoring_stress_GPa": [11.83, 13.31, 9.78, 4.94, 0.08, -4.79, -9.64, -13.19, -11.73, 0.0], "expansion_along_the_normal_ang": [0.04, 0.12, 0.19, 0.24, 0.25, 0.23, 0.19, 0.12, 0.05, 0.0], "gap_on_the_mesh_eV": [1.27, 0.87, 0.61, 0.48, 0.44, 0.48, 0.62, 0.88, 1.26, 1.53], "shortest_distance_across_the_plane_ang": ["P–In 2.49", "P–In 2.45", "P–In 2.43", "P–In 2.43", "P–In 2.42", "P–In 2.43", "P–In 2.43", "P–In 2.45", "P–In 2.49", "P–In 2.58"]}, "at_the_highest_point_r2SCAN": {"on_the_coarser_mesh_mJ_per_m2": 1007, "nearest_inequivalent_atoms": [{"element": "P", "height_ang": -4.09, "neighbours_ang": "3 In at 2.578, 1 In at 2.594", "bader_charge_e": -0.96}, {"element": "In", "height_ang": -3.18, "neighbours_ang": "1 P at 2.566, 3 P at 2.578", "bader_charge_e": 1.0}, {"element": "P", "height_ang": -0.61, "neighbours_ang": "2 In at 2.424, 1 In at 2.566", "bader_charge_e": -0.98}, {"element": "In", "height_ang": 0.61, "neighbours_ang": "2 P at 2.424, 1 P at 2.577", "bader_charge_e": 0.94}, {"element": "P", "height_ang": 3.19, "neighbours_ang": "4 In at 2.579", "bader_charge_e": -0.97}, {"element": "In", "height_ang": 4.11, "neighbours_ang": "3 P at 2.579, 1 P at 2.594", "bader_charge_e": 0.98}], "cell_ang": [[4.177, 0.0, 0.0], [2.088, 3.617, 0.0], [1.044, 0.603, 21.324]], "atoms_ang": ["In 2.088 1.206 0.352", "P 2.088 1.206 2.946", "In 4.177 2.411 3.862", "P 4.177 2.411 6.456", "In 6.265 3.617 7.369", "P 6.265 3.617 9.934", "In 3.133 1.809 11.164", "P 3.133 1.809 13.741", "In 5.221 3.014 14.656", "P 5.221 3.014 17.250", "In 1.044 0.603 18.166", "P 1.044 0.603 20.760"]}}, "perfect_crystal_r2SCAN": {"space_group": "F-43m (216)", "unstrained_cell_to_which_the_indices_refer": {"a_ang": 5.907, "b_ang": 5.907, "c_ang": 5.907, "alpha": 90.0, "beta": 90.0, "gamma": 90.0}, "bulk_modulus_at_fixed_shape_and_sites_GPa": 68, "unstrained_gap_eV": 1.03, "stress_xx_yy_zz_GPa_tension_positive": [1.0, 1.0, 3.6], "atoms": [{"element": "In", "neighbours_ang": "3 P at 2.577, 1 P at 2.605", "bader_charge_e": 0.97}, {"element": "P", "neighbours_ang": "3 In at 2.577, 1 In at 2.605", "bader_charge_e": -0.97}]}, "run_times": ["r²SCAN relaxation of the perfect crystal, in the DFT code (2 atoms): 7 s on 8 vCPUs (AMD EPYC).", "a search of paths of slip on the learned potential PET-MAD (8 atoms): 17 s on 16 vCPUs (AMD EPYC).", "r²SCAN single points of the perfect crystal, in the DFT code (12 atoms): 18 s on 8 vCPUs (Intel Xeon).", "r²SCAN relaxations and single points along a slip, in the DFT code, 2 runs (12 atoms): 49 to 269 s each on 16 vCPUs (Intel Xeon).", "HSE06 single points on r²SCAN's structures, in the DFT code (12 atoms): 59 s on 16 vCPUs (AMD EPYC).", "PBEsol search for the perfect crystal's volume, in the DFT code (2 atoms): 4 s on 8 vCPUs (AMD EPYC).", "PBEsol single points on r²SCAN's structures, in the DFT code (12 atoms): 131 s on 16 vCPUs (Intel Xeon).", "LDA search for the perfect crystal's volume, in the DFT code (2 atoms): 4 s on 8 vCPUs (AMD EPYC).", "LDA single points on r²SCAN's structures, in the DFT code (12 atoms): 34 s on 16 vCPUs (Intel Xeon)."]}